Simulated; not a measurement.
{"formula": "FrCa2Ta3O10", "space_group": "P4/mmm", "property": "Bader charges", "method": {"name": "r²SCAN, with Bader's analysis of the density", "program": "our DFT code", "known_error": "In our tests on over 100 crystals, our DFT code's and VASP's mean charges of an element differed by 0.01 e in the median, and by about 0.3 e at most, in perchlorates, where our DFT code's match a calculation with all the electrons."}, "notes": ["Sites are numbered by element in the order of the structure's list, and are given only where an element's atoms differ by 0.05 e or more.", "A Bader charge is not an oxidation state: in a salt it's usually smaller, and in an alloy it also counts how the atoms share the space.", "Our own script averages the atoms' charges, and gives any maximum of the density on a bond between two like atoms of a non-metal or metalloid to those atoms.", "The values leave out spin–orbit coupling.", "The remaining notes are on the crystal's structure and ground state.", "Nearly all the compounds of Fr from which the hull is built are copies of like elements' compounds, so a missing competing phase is likelier than usual.", "The gap in r²SCAN is typically 20 to 30% too narrow, by our tests."], "structure": {"cell": {"a": 3.917, "c": 15.427}, "sites": [["Fr", "1a", 0, 0, 0], ["Ca", "2g", 0, 0, 0.3532], ["Ta", "1d", 0.5, 0.5, 0.5], ["Ta", "2h", 0.5, 0.5, 0.226], ["O", "2e", 0, 0.5, 0.5], ["O", "2h", 0.5, 0.5, 0.1107], ["O", "2h", 0.5, 0.5, 0.3737], ["O", "4i", 0, 0.5, 0.2531]], "relaxed_in": "r²SCAN", "starting_structure": "a guess, made by putting other elements into another crystal's structure, with its cell estimated from like compounds, by learned potentials and a fit to DFT's volumes"}, "values": {"mean_charges_e": {"Fr": 0.91, "Ca": 1.65, "Ta": 2.99, "O": -1.32}, "charges_of_unlike_sites_e": {"Ta1": 3.03, "Ta2": 2.97, "O1": -1.36, "O2": -1.17, "O3": -1.38, "O4": -1.34}, "mean_basin_volumes_Å3": {"Fr": 37.3, "Ca": 12.4, "Ta": 9.2, "O": 14.7}}, "ground_state": {"method": "r²SCAN", "program": "our DFT code", "energy_above_hull_meV_per_atom": 31, "magnetic_order": "none"}, "run_times": {"this_property": ["Our DFT code, r²SCAN single point with Bader charges (16 atoms, 196 k-points): 45 s on 4 vCPUs (Intel Xeon)."]}}